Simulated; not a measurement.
{"formula": "La2RhGe3", "space_group": "Pmm2", "property": "orbital make-up of the electronic states", "method": {"name": "r²SCAN, with Löwdin's projections of the states", "program": "our DFT code", "known_error": "In our tests on 61 crystals, our DFT code and VASP agreed within 0.05 eV on a centre and 1 point on a share nine times in ten, but another choice of orbitals often changes a share by 10 to 60% of itself, and typically moves a centre by 0.1 eV, or by 0.3 for an early metal's d and 0.7 for a metal's p."}, "notes": ["Our DFT code projects the states on free atoms' orbitals, made orthogonal by Löwdin's method, and our own script averages over energy, so counts and shares are approximate.", "A shell's centre is the mean energy of the middle 80% of its filled states, over all its element's atoms, and its marks are the means around their 10% and 90% points. Its count includes its share of the bonds, so a formally empty shell has one too.", "Energies are from the Fermi level, and states are counted down to −12 eV, or −17 for La 5d, Ge 4s and Ge 4p. A shell may have gaps between its marks, so its centre is a mean and needn't be a level. Weight in a distant band can pull a mark far out, and the centre too.", "Densities of states are of both spins, and are converged to about 5%, except beside narrow peaks and in dips. Those at the Fermi level are averaged over about 0.1 eV, so beside a steep edge they take in its tail.", "The rest of the states lies in shells that aren't named, such as most elements' outer s, or in no orbital, as between the atoms. Most metals' empty p shells aren't projected on, so their neighbours' counts and shares take in part of that weight.", "The d shell of La is wide enough to take in part of the neighbours' states, so its weight in the filled states and at the Fermi level can be too high.", "The f shell of La is empty in the free atom, so its count is mixed in from other states, and its weight in the filled states and at the Fermi level depends much on the projection."], "values": {"filled_shells": {"La 5d": {"electrons_per_atom": 2.0, "centre_eV": -2.37, "lower_mark_eV": -7.6, "upper_mark_eV": -0.4}, "La 4f": {"electrons_per_atom": 0.2, "centre_eV": -1.58, "lower_mark_eV": -4.8, "upper_mark_eV": -0.2}, "Rh 4d": {"electrons_per_atom": 8.4, "centre_eV": -2.34, "lower_mark_eV": -3.8, "upper_mark_eV": -0.9}, "Ge 4s": {"electrons_per_atom": 1.3, "centre_eV": -8.76, "lower_mark_eV": -10.8, "upper_mark_eV": -4.2}, "Ge 4p": {"electrons_per_atom": 2.8, "centre_eV": -2.86, "lower_mark_eV": -6.5, "upper_mark_eV": -0.7}}, "states_at_the_fermi_level_per_eV_per_atom": 0.39, "mean_states_per_eV_per_atom_in_ranges_from_the_fermi_level": {"−1.5 to 0 eV": 0.65, "−0.3 to 0 eV": 0.51, "0 to 0.3 eV": 0.43, "0 to 1.5 eV": 0.49}, "shares_at_the_fermi_level_percent": {"La 5d": 35, "Ge 4p": 32, "Rh 4d": 20, "La 4f": 6, "Ge 4s": 3, "the rest": 4}, "states_at_the_fermi_level_per_eV_per_atom_of_its_element": {"La 5d": 0.42, "La 4f": 0.071, "Rh 4d": 0.46, "Ge 4s": 0.022, "Ge 4p": 0.25}}, "structure": {"cell": {"a": 4.303, "b": 4.337, "c": 7.404}, "sites": [["La", "1a", 0, 0, 0], ["La", "1b", 0, 0.5, 0.4845], ["Rh", "1c", 0.5, 0, 0.318], ["Ge", "1c", 0.5, 0, 0.6468], ["Ge", "1d", 0.5, 0.5, 0.164], ["Ge", "1d", 0.5, 0.5, 0.8263]], "relaxed_in": "r²SCAN", "starting_structure": "a guess, made by putting other elements into another crystal's structure, and relaxing or resizing it with learned potentials"}, "ground_state": {"method": "r²SCAN", "program": "our DFT code", "energy_above_hull_meV_per_atom": 48, "magnetic_order": "none"}, "notes_on_the_results": {"notes": ["Within 1.5 eV of the Fermi level the density of states, per eV and atom and averaged over about 0.1 eV, is highest (1.01) at the lower end of that range. Within 1.5 eV of the Fermi level it is lowest (0.34) at +1.10 eV.", "The remaining notes are on the crystal's structure and ground state.", "The crystal lies 48 meV per atom above another structure of this formula, one built by analogy with a form of La₂RhSi₃, in space group P6/mmm."]}, "run_times": {"this_property": ["Our DFT code, r²SCAN single point with density of states (6 atoms, 320 k-points, 2,025-point k-mesh for the density of states): 18 s on 16 vCPUs (AMD EPYC)."]}}